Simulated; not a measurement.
{"series": "Crystals of Br and Ti", "what_changes": "the composition, and with it the structure", "about": "These values are gathered from the members' own records, and the series may have further members that aren't given here. A pair of members is compared in the methods that have both. The methods disagree on it if two put it in opposite orders, each by more than any stated margin, and it's otherwise too close to tell if one is within that margin. Signs are counted likewise. A percentage is null where the mean size is within the margin. Agreement between methods doesn't show that they're right.", "quantities": [{"quantity": "the static energy of formation from the elements, in eV an atom", "methods_and_checks": ["Plane-wave PAW DFT, with no Hubbard U or spin–orbit coupling. rev-vdW-DF2 made the structures, and the other functionals are single points on those. Each energy had a search for lower electronic states, and is extrapolated to no smearing. optB88-vdW is close kin to rev-vdW-DF2, so their agreement shows little, and RPBE has no dispersion, which leaves layered and molecular crystals strained or unbound. Br is counted from the free molecule. This sort of solid hasn't been checked against measurements here."], "members": [{"member": "TiBr4 in Pa-3 (205)", "rev-vdW-DF2": -1.448, "r²SCAN+rVV10": -1.585, "optB88-vdW": -1.528, "RPBE": -1.248}, {"member": "TiBr3 in R-3 (148)", "rev-vdW-DF2": -1.476, "r²SCAN+rVV10": -1.674, "optB88-vdW": -1.556, "RPBE": -1.179}, {"member": "Ti7Br16 in Pnnm (58)", "rev-vdW-DF2": -1.42, "r²SCAN+rVV10": -1.617, "optB88-vdW": -1.496, "RPBE": -1.107}, {"member": "TiBr2 in P-3m1 (164)", "rev-vdW-DF2": -1.288, "r²SCAN+rVV10": -1.493, "optB88-vdW": -1.35, "RPBE": -0.962}], "agreement": {"margin": 0.01, "all methods": {"on_each_member's_sign": {"agree": 4, "disagree": 0}, "on_each_pair's_order": {"agree": 4, "disagree": 2}}, "r²SCAN+rVV10 against rev-vdW-DF2": {"on_each_member's_sign": {"agree": 4, "disagree": 0}, "on_each_pair's_order": {"agree": 5, "disagree": 1}, "mean_difference": -0.184, "mean_absolute_difference_as_percent_of_the_mean_size": 13.1, "mean_absolute_difference_in_changes_between_members_as_percent_of_their_mean_size": 34.6}, "optB88-vdW against rev-vdW-DF2": {"on_each_member's_sign": {"agree": 4, "disagree": 0}, "on_each_pair's_order": {"agree": 6, "disagree": 0}, "mean_difference": -0.0745, "mean_absolute_difference_as_percent_of_the_mean_size": 5.3, "mean_absolute_difference_in_changes_between_members_as_percent_of_their_mean_size": 9.8}, "RPBE against rev-vdW-DF2": {"on_each_member's_sign": {"agree": 4, "disagree": 0}, "on_each_pair's_order": {"agree": 5, "disagree": 1}, "mean_difference": 0.284, "mean_absolute_difference_as_percent_of_the_mean_size": 20.2, "mean_absolute_difference_in_changes_between_members_as_percent_of_their_mean_size": 66.6}}}]}